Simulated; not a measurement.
{"property": "energy of slip along a plane", "host": "TaC", "host_structure": "rock-salt", "slip": "slip by 1/2[1 1 0] on (0 0 1)", "series": ["The slip by 1/2[1 1 0] on (0 0 1) in rock-salt crystals", "Slip in rock-salt TaC"], "definition": "It's the generalised stacking-fault energy: the excess over the perfect crystal, for each unit of area, as the crystal above a plane slips on that below. Its highest value is the unstable fault energy, and isn't a dislocation's Peierls barrier. On the straight path the atoms and the cell relax only along the normal. Its second half mirrors its first. No atom relaxes along the vector, and the plane keeps its smallest cell, so a lower route may exist.", "method": "r²SCAN, with plane waves and PAW, in a leaning periodic cell of 20 atoms with no vacuum, and one slip plane in its 22 Å. The learned potential PET-MAD mapped 121 shifts, up to 1.1 Å to either side of the straight path. It found no route over 4% lower, and r²SCAN's top fell by under 2% when it was shaken and freed sideways. The plane waves faded out smoothly about a cutoff of 390 eV, with Gaussian smearing of 0.2 eV, and energies are taken to zero width. It was relaxed on 18×18×4 (generalised) k-points, and its energy is on 26×26×4 (generalised). The DFT code's search for lower electronic states ran on each final structure, and included magnetic ones. PBEsol, RPBE and LDA repeated the highest points as single points on r²SCAN's structures, at 390, 390 and 390 eV. The structures were scaled by 0.995 for PBEsol, 1.008 for RPBE and 0.989 for LDA, which brings the pure host to that functional's own volume. There is no spin–orbit coupling, and no vibration or temperature. Neighbours are listed out to 2.72 Å, or to 1.22 times the nearest one's distance if that is more.", "known_errors": "The energy of slip hasn't been checked against measurements. Cells half as long again moved six curves' tops by 0.3% on average. A search on a wider grid, with about four times the points, found no lower unbroken path for any of 20 curves drawn at random.", "geometry_r2SCAN": {"vector_in_the_printed_cells_ang": [0.0, 3.155, 0.0], "its_length_ang": 3.155, "gap_between_the_atomic_planes_ang": 2.231}, "straight_path": {"highest_energy_mJ_per_m2": {"r2SCAN": 2518, "PBEsol": 2585, "RPBE": 2256, "LDA": 2708}, "agreement": "The methods agree on the sign. They span 452, or 18% of their mean size.", "its_share_of_the_vector": 0.5, "steepest_slope_r2SCAN_GPa": 32.76, "curve_r2SCAN": {"share_of_the_vector": [0.083, 0.167, 0.25, 0.333, 0.417, 0.5], "energy_mJ_per_m2": [282, 1001, 1828, 2324, 2478, 2518], "restoring_stress_GPa": [20.57, 31.73, 27.67, 9.28, 3.16, 0.0], "expansion_along_the_normal_ang": [0.01, 0.05, 0.16, 0.4, 0.52, 0.55], "shortest_distance_across_the_plane_ang": ["C–Ta 2.26", "Ta–C 2.36", "C–Ta 2.56", "Ta–C 2.90", "C–Ta 3.12", "C–C 3.16"]}, "at_the_highest_point_r2SCAN": {"on_the_coarser_mesh_mJ_per_m2": 2523, "nearest_inequivalent_atoms": [{"element": "Ta", "height_ang": -1.55, "neighbours_ang": "1 C at 2.116, 4 C at 2.234", "bader_charge_e": 1.92}, {"element": "C", "height_ang": -1.43, "neighbours_ang": "4 Ta at 2.234, 1 Ta at 2.281", "bader_charge_e": -1.86}, {"element": "C", "height_ang": 1.31, "neighbours_ang": "4 Ta at 2.234, 1 Ta at 2.281", "bader_charge_e": -1.86}, {"element": "Ta", "height_ang": 1.43, "neighbours_ang": "1 C at 2.116, 4 C at 2.234", "bader_charge_e": 1.92}, {"element": "C", "height_ang": 3.55, "neighbours_ang": "1 Ta at 2.116, 5 Ta at 2.231", "bader_charge_e": -2.01}, {"element": "Ta", "height_ang": 3.59, "neighbours_ang": "1 C at 2.218, 4 C at 2.231, 1 C at 2.281", "bader_charge_e": 1.94}], "cell_ang": [[3.155, 0.0, 0.0], [0.0, 3.155, 0.0], [0.0, -1.578, 22.862]], "atoms_ang": ["Ta 1.578 1.578 0.891", "C 0.000 0.000 0.906", "Ta 0.000 0.000 3.121", "C 1.578 1.578 3.140", "Ta 1.578 1.578 5.380", "C 0.000 0.000 5.348", "Ta 0.000 0.000 7.566", "C 1.578 1.578 7.612", "Ta 1.578 1.578 9.728", "C 0.000 0.000 9.846", "Ta 0.000 1.578 12.708", "C 1.578 0.000 12.590", "Ta 1.578 0.000 14.871", "C 0.000 1.578 14.824", "Ta 0.000 1.578 17.057", "C 1.578 0.000 17.088", "Ta 1.578 0.000 19.315", "C 0.000 1.578 19.296", "Ta 0.000 1.578 21.545", "C 1.578 0.000 21.530"]}}, "perfect_crystal_r2SCAN": {"space_group": "Fm-3m (225)", "unstrained_cell_to_which_the_indices_refer": {"a_ang": 4.462, "b_ang": 4.462, "c_ang": 4.462, "alpha": 90.0, "beta": 90.0, "gamma": 90.0}, "bulk_modulus_at_fixed_shape_and_sites_GPa": 336, "atoms": [{"element": "Ta", "neighbours_ang": "6 C at 2.231", "bader_charge_e": 2.01}, {"element": "C", "neighbours_ang": "6 Ta at 2.231", "bader_charge_e": -2.01}]}, "run_times": ["r²SCAN relaxation of the perfect crystal, in the DFT code (2 atoms): 20 s on 8 vCPUs (AMD EPYC).", "a search of paths of slip on the learned potential PET-MAD (12 atoms): 37 s on 16 vCPUs (Intel Xeon).", "r²SCAN single points of the perfect crystal, in the DFT code (20 atoms): 208 s on 8 vCPUs (AMD EPYC 9755).", "r²SCAN relaxations and single points along a slip, in the DFT code, 7 runs (20 atoms): 450 to 1,283 s each on 16 vCPUs (AMD EPYC 9755).", "PBEsol search for the perfect crystal's volume, in the DFT code (2 atoms): 11 s on 8 vCPUs (AMD EPYC 9755).", "PBEsol single points on r²SCAN's structures, in the DFT code (20 atoms): 267 s on 16 vCPUs (AMD EPYC 9755).", "RPBE search for the perfect crystal's volume, in the DFT code (2 atoms): 12 s on 8 vCPUs (AMD EPYC 9755).", "RPBE single points on r²SCAN's structures, in the DFT code (20 atoms): 208 s on 16 vCPUs (AMD EPYC 9755).", "LDA search for the perfect crystal's volume, in the DFT code (2 atoms): 14 s on 8 vCPUs (AMD EPYC 9755).", "LDA single points on r²SCAN's structures, in the DFT code (20 atoms): 324 s on 16 vCPUs (AMD EPYC 9755)."]}